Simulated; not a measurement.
{"series": "Pairs of an interstitial H with a defect on a site of Hf in zircon-type HfSiO4, at the charge +1", "what_changes": "the partner", "about": "These values are gathered from the members' own records, and the series may have further members that aren't given here. A pair of members is compared in the methods that have both. The methods disagree on it if two put it in opposite orders, each by more than any stated margin, and it's otherwise too close to tell if one is within that margin. Signs are counted likewise. A percentage is null where the mean size is within the margin. Agreement between methods doesn't show that they're right.", "quantities": [{"quantity": "the relaxation volume with the Fermi level tied to the conduction band's edge, in Å³", "methods_and_checks": ["Plane-wave PAW DFT, from supercells' stresses, with each method on its own lattice. Against measurements, and as a share of their mean size, HSE06 missed the volumes of 12 dopants in Si, Ge, GaAs and diamond by 20% on average, the pressure shifts of 16 levels in Si, Ge, GaAs and InP by 19%, and the traceless dipoles of 6 defects in Si and diamond by 26%, with every clear sign right. Most of those levels' shifts are largely the band's own. No other host was checked, and so no oxide or nitride."], "members": [{"member": "La on a site of Hf", "HSE06": 22.9, "DD-r²SCAN": 22.8, "HSEsol": 21.6}, {"member": "Si on a site of Hf", "HSE06": -1.3, "DD-r²SCAN": -1.7, "r²SCAN": -1.4}, {"member": "Ti on a site of Hf", "HSE06": -0.3, "DD-r²SCAN": -0.4, "r²SCAN": 0.2}, {"member": "Y on a site of Hf", "HSE06": 14.5, "DD-r²SCAN": 14.9, "HSEsol": 13.4}], "agreement": {"margin": 0.7, "all methods": {"on_each_member's_sign": {"agree": 3, "disagree": 0, "too_close_to_tell": 1}, "on_each_pair's_order": {"agree": 6, "disagree": 0}}, "DD-r²SCAN against HSE06": {"on_each_member's_sign": {"agree": 3, "disagree": 0, "too_close_to_tell": 1}, "on_each_pair's_order": {"agree": 6, "disagree": 0}, "mean_difference": -0.05, "mean_absolute_difference_as_percent_of_the_mean_size": 2.6, "mean_absolute_difference_in_changes_between_members_as_percent_of_their_mean_size": 2.7}, "HSEsol against HSE06": {"on_each_member's_sign": {"agree": 2, "disagree": 0}, "on_each_pair's_order": {"agree": 1, "disagree": 0}, "mean_difference": -1.2, "mean_absolute_difference_as_percent_of_the_mean_size": 6.4, "mean_absolute_difference_in_changes_between_members_as_percent_of_their_mean_size": 2.4}, "r²SCAN against HSE06": {"on_each_member's_sign": {"agree": 1, "disagree": 0, "too_close_to_tell": 1}, "on_each_pair's_order": {"agree": 1, "disagree": 0}, "mean_difference": 0.2, "mean_absolute_difference_as_percent_of_the_mean_size": 37.5, "mean_absolute_difference_in_changes_between_members_as_percent_of_their_mean_size": 60.0}}}]}